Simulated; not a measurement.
{"material": "R-3m CdCN₂(01-12) on Cmce Bi₂TeO₆(010)", "family": "junctions of semiconductors and insulators", "design": {"substrate": "Bi2TeO6", "film": "CdCN2", "fit": 1}, "method": "One abrupt interface between two stoichiometric slabs in vacuum, at 0 K, with the film strained to the substrate. Indices are on the axes of each space group's standard setting. Each crystal was relaxed beforehand in r²SCAN+rVV10 in VASP. The learned potential PET-MAD ranked its faces and endings, and with D3 chose the arrangement, and but for magnetic metals and some other magnets set the film's thinning and inner displacements and each slab's far face, which DFT holds as they are. r²SCAN+rVV10 in our DFT code (PAW, 480 eV, dipole correction) relaxed up to 6 Å on each side of the interface, and the same atoms of each slab alone, for up to three pairs of endings. The values are those of the pair with the highest work of separation less the cost of its two cuts, which is the potential's less what the bare slabs gain in DFT. Band edges are those of the unstrained bulk crystals in HSE06, plus any spin–orbit shift from r²SCAN in VASP, lined up by the atoms' potentials in each slab's middle, and followed to the interface along any field there.", "check_against_measurements": {"summary": "The valence offsets were compared with published measurements on 103 pairs, whatever face was measured, and the conduction offsets on 40, many of them derived from measured gaps. They were 0.91 and 0.93 eV off (root mean square). Half of the valence offsets were within 0.38 eV, but 19 missed by over 1 eV, and the worst by 3.9 eV. Sorted afterwards, those with a face that is said to be made neutral by a partly filled plane, or with a warning of a field, did no better than predicting no change, and those with a gap of over 6 eV were about 1.2 eV off. The work and the dipole are unchecked. About a fifth of the library was added after this comparison: most of its magnets, ordered alloys and semimetals, every crystal of over 24 atoms, and those with Pr, Nd or a noble gas.", "properties": {"valence offset": {"bar": "missed, with a mean error in a change of 0.92 eV, against a bar of 0.35 and 1.76 for predicting no change", "least_change_taken_as_resolved": "0.95 eV"}, "conduction offset": {"bar": "missed, with a mean error in a change of 0.70 eV, against a bar of 0.35 and 1.42 for predicting no change", "least_change_taken_as_resolved": "0.95 eV"}}}, "known_limit": "Our DFT code often warns that a k-mesh, which is shifted off Γ, lacks the crystal's symmetry. For 107 bulk crystals with that warning, the HSE06 gaps were within 0.1 eV of VASP's. Its effect on the slabs is untested.", "warnings": ["Nothing tests how far the two crystals would react in time, or whether this interface could be grown. Other faces, endings or oxygen contents can give very different values."], "caution": "Some of these results are doubtful; see the notes after them.", "substrate": {"formula": "Bi2TeO6", "space_group": "Cmce", "lattice_lengths_A": [5.362, 16.491, 5.373], "face": "(010)", "cells_in_the_ending": 1, "outer_planes_before_relaxing": "O₂, Bi₂ at 1.3 Å, O₂ at 2.3 Å (the cut goes through a plane of O₄, and leaves it partly filled, with O₂)", "on_the_relaxed_bare_face": "each element's outermost atom lies at a depth of 0.0 Å for O, 1.0 Å for Bi and 4.1 Å for Te", "hse06_gap_eV": 2.97, "r2scan_rvv10_gap_without_spin_orbit_coupling_eV": 2.15, "spin_orbit_coupling_included": true, "bare_ionisation_energy_eV": 8.17, "bare_electron_affinity_eV": 5.21}, "film": {"formula": "CdCN2", "space_group": "R-3m", "lattice_lengths_A": [3.533, 3.533, 14.586], "face": "(01-12)", "cells_in_the_ending": 1, "outer_planes_before_relaxing": "N, CdC at 0.5 Å, N at 1.0 Å, N at 2.8 Å", "on_the_relaxed_bare_face": "each element's outermost atom lies at a depth of 0.0 Å for N, 0.3 Å for C and 0.4 Å for Cd", "note": "The lattice lengths are the unstrained crystal's, and the bare levels the strained film's.", "hse06_gap_eV": 3.6, "r2scan_rvv10_gap_without_spin_orbit_coupling_eV": 2.73, "spin_orbit_coupling_included": true, "bare_ionisation_energy_eV": 5.62, "bare_electron_affinity_eV": 2.02}, "fit": "3 cells of CdCN₂(01-12) on 2 of Bi₂TeO₆(010), with [01-1-1] along [100], in 57.6 Å² and 192 atoms; the film is strained by +1.7% and +1.4% in the plane and −1.2% along its normal", "values": {"valence_offset_eV": 1.27, "conduction_offset_eV": 1.9, "work_of_separation_J_per_m2": 0.83, "shortest_distance_across_A": 2.25, "interface_dipole_eV": -1.29, "alignment": "staggered (type II), with the lower conduction edge in Bi₂TeO₆ and the higher valence edge in CdCN₂"}, "standard_errors": {}, "definitions": {"valence_offset_eV": "The film's valence edge less the substrate's.", "conduction_offset_eV": "The film's conduction edge less the substrate's.", "work_of_separation_J_per_m2": "The energy to part the interface into two relaxed slabs, with the film still strained.", "shortest_distance_across_A": "The shortest distance between an atom of the substrate and one of the film.", "interface_dipole_eV": "How far joining raises the film's levels against the substrate's, from where a common vacuum level puts them."}, "search": ["the learned potential PET-MAD, with D3's dispersion, relaxed 32 placings, and has a work of separation of 0.75 J/m² for this one", "Bi₂TeO₆ ends, before relaxing and in one cell of its face, in O₂, Bi₂ at 1.3 Å, O₂ at 2.3 Å (the cut goes through a plane of O₄, and leaves it partly filled, with O₂)", "CdCN₂ ends, before relaxing and in one cell of its face, in N, CdC at 0.5 Å, N at 1.0 Å, N at 2.8 Å"], "other_endings": [], "bonding": "shortest distance across 2.25 Å (Cd–O, the film's atom first); contacts within 1.17 times their covalent radii and 0.7 Å of both atoms' shortest: Cd–O 3.5 per nm² at 2.25 Å, N–Bi 3.5 per nm² at 2.39–2.40 Å", "structure": {"cell_A": [[5.362, 0.0, 0.0], [0.0, 10.747, 0.0], [0.0, 0.0, 57.6]], "symbols": "O O Bi Bi O O O O Te Te O O O O Bi Bi O O O O Bi Bi O O O O Te Te O O O O Bi Bi O O O O Bi Bi O O O O Te Te O O O O Bi Bi O O O O Bi Bi O O O O Te Te O O O O Bi Bi O O O O Bi Bi O O O O Te Te O O O O Bi Bi O O O O Bi Bi O O O O Te Te O O O O Bi Bi O O N Cd C N N Cd C N N Cd C N N Cd C N N Cd C N N Cd C N N Cd C N N Cd C N N Cd C N N Cd C N N Cd C N N Cd C N N Cd C N N Cd C N N Cd C N N Cd C N N Cd C N N Cd C N N Cd C N N Cd C N N Cd C N", "substrate_atoms": 108, "positions_from_the_learned_potential_A": [[3.95, 1.72, 6.83], [1.27, 0.97, 6.83], [2.91, 0.31, 7.88], [0.22, 2.38, 7.89], [2.53, 2.12, 9.15], [5.21, 0.56, 9.15], [4.23, 3.77, 10.47], [1.54, 4.29, 10.47], [2.64, 2.68, 10.96], [5.32, 0.0, 10.96], [1.06, 1.59, 11.42], [3.74, 1.1, 11.43], [2.68, 3.08, 12.8], [5.36, 4.98, 12.8], [2.68, 5.32, 13.81], [5.36, 2.74, 13.81], [1.34, 4.03, 15.08], [4.02, 4.03, 15.08], [1.34, 1.34, 15.12], [4.02, 1.34, 15.12], [0.0, 0.05, 16.38], [2.68, 2.63, 16.38], [5.36, 2.29, 17.4], [2.68, 0.39, 17.4], [1.34, 4.03, 18.78], [4.02, 4.03, 18.78], [5.36, 2.69, 19.22], [2.68, 0.0, 19.22], [4.02, 1.34, 19.66], [1.34, 1.34, 19.66], [5.36, 3.08, 21.04], [2.68, 4.98, 21.04], [5.36, 5.32, 22.06], [2.68, 2.74, 22.06], [4.02, 4.03, 23.32], [1.34, 4.03, 23.32], [4.02, 1.34, 23.36], [1.34, 1.34, 23.36], [2.68, 0.05, 24.63], [0.0, 2.63, 24.63], [2.68, 2.29, 25.64], [5.36, 0.39, 25.64], [4.32, 3.76, 27.06], [1.61, 4.26, 27.04], [2.72, 2.68, 27.51], [0.04, 0.01, 27.5], [1.12, 1.6, 27.98], [3.82, 1.08, 27.98], [2.83, 3.26, 29.31], [0.14, 4.93, 29.32], [2.46, 5.28, 30.89], [5.09, 3.05, 30.35], [1.25, 3.81, 31.64], [4.05, 4.25, 31.68], [3.95, 7.09, 6.83], [1.27, 6.35, 6.83], [2.91, 5.68, 7.88], [0.22, 7.75, 7.89], [2.53, 7.49, 9.15], [5.21, 5.94, 9.15], [4.23, 9.15, 10.47], [1.54, 9.66, 10.47], [2.64, 8.05, 10.96], [5.32, 5.38, 10.96], [1.06, 6.96, 11.42], [3.74, 6.47, 11.43], [2.68, 8.45, 12.8], [5.36, 10.35, 12.8], [2.68, 10.69, 13.81], [5.36, 8.11, 13.81], [1.34, 9.4, 15.08], [4.02, 9.4, 15.08], [1.34, 6.72, 15.12], [4.02, 6.72, 15.12], [0.0, 5.43, 16.38], [2.68, 8.01, 16.38], [5.36, 7.67, 17.4], [2.68, 5.77, 17.4], [1.34, 9.4, 18.78], [4.02, 9.4, 18.78], [5.36, 8.06, 19.22], [2.68, 5.37, 19.22], [4.02, 6.72, 19.66], [1.34, 6.72, 19.66], [5.36, 8.45, 21.04], [2.68, 10.35, 21.04], [5.36, 10.69, 22.06], [2.68, 8.11, 22.06], [4.02, 9.4, 23.32], [1.34, 9.4, 23.32], [4.02, 6.72, 23.36], [1.34, 6.72, 23.36], [2.68, 5.43, 24.63], [0.0, 8.01, 24.63], [2.68, 7.67, 25.64], [5.36, 5.77, 25.64], [4.33, 9.13, 27.09], [1.61, 9.65, 27.04], [2.71, 8.07, 27.46], [0.03, 5.36, 27.46], [1.13, 6.96, 27.91], [3.82, 6.46, 27.93], [2.8, 8.54, 29.29], [0.15, 10.18, 29.33], [2.41, 9.99, 31.15], [5.11, 8.12, 30.01], [1.28, 8.28, 31.54], [4.11, 8.97, 31.63], [2.41, 9.88, 50.77], [3.84, 8.09, 50.44], [1.22, 9.88, 50.52], [0.01, 9.88, 50.23], [3.74, 0.92, 48.09], [5.25, 9.87, 47.8], [2.57, 8.08, 47.72], [1.4, 8.08, 47.35], [4.96, 9.92, 45.48], [1.14, 8.05, 45.0], [3.83, 9.84, 45.0], [2.7, 9.76, 44.52], [0.8, 0.96, 42.69], [2.34, 9.84, 42.21], [5.03, 8.05, 42.21], [3.9, 7.97, 41.73], [2.0, 9.92, 39.9], [3.55, 8.05, 39.43], [0.87, 9.84, 39.43], [5.1, 9.76, 38.95], [3.34, 0.85, 37.13], [4.83, 9.74, 36.68], [2.14, 7.99, 36.56], [1.02, 7.99, 36.06], [4.57, 9.86, 34.39], [0.7, 8.0, 33.68], [3.43, 9.95, 33.98], [2.28, 10.03, 33.54], [2.41, 2.71, 50.77], [3.84, 0.92, 50.44], [1.22, 2.71, 50.52], [0.01, 2.71, 50.23], [3.74, 4.51, 48.09], [5.25, 2.71, 47.8], [2.57, 0.92, 47.72], [1.4, 0.92, 47.35], [4.96, 2.75, 45.48], [1.14, 0.89, 45.0], [3.83, 2.68, 45.0], [2.7, 2.59, 44.52], [0.8, 4.55, 42.69], [2.34, 2.68, 42.21], [5.03, 0.88, 42.21], [3.9, 0.8, 41.73], [2.0, 2.75, 39.9], [3.55, 0.89, 39.43], [0.87, 2.68, 39.43], [5.1, 2.59, 38.95], [3.27, 4.46, 37.08], [4.83, 2.69, 36.66], [2.15, 0.82, 36.81], [0.97, 0.8, 36.51], [4.68, 2.58, 34.35], [0.79, 0.86, 34.21], [3.45, 2.54, 34.13], [2.26, 2.52, 33.97], [2.41, 6.29, 50.77], [3.84, 4.5, 50.44], [1.22, 6.29, 50.52], [0.01, 6.3, 50.23], [3.74, 8.09, 48.09], [5.25, 6.29, 47.8], [2.57, 4.5, 47.72], [1.4, 4.5, 47.35], [4.96, 6.34, 45.48], [1.14, 4.47, 45.0], [3.83, 6.26, 45.0], [2.7, 6.18, 44.52], [0.8, 8.13, 42.69], [2.34, 6.26, 42.21], [5.03, 4.47, 42.21], [3.9, 4.38, 41.73], [2.0, 6.34, 39.9], [3.55, 4.47, 39.43], [0.87, 6.26, 39.43], [5.1, 6.18, 38.95], [3.27, 7.99, 37.07], [4.81, 6.23, 36.56], [2.12, 4.48, 36.64], [0.98, 4.49, 36.2], [4.57, 6.25, 34.18], [0.69, 4.33, 33.75], [3.44, 6.17, 33.7], [2.3, 6.08, 33.23]], "relaxed_positions_A": [[3.95, 1.72, 6.83], [1.27, 0.97, 6.83], [2.91, 0.31, 7.88], [0.22, 2.38, 7.89], [2.53, 2.12, 9.15], [5.21, 0.56, 9.15], [4.23, 3.77, 10.47], [1.54, 4.29, 10.47], [2.64, 2.68, 10.96], [5.32, 0.0, 10.96], [1.06, 1.59, 11.42], [3.74, 1.1, 11.43], [2.68, 3.08, 12.8], [5.36, 4.98, 12.8], [2.68, 5.32, 13.81], [5.36, 2.74, 13.81], [1.34, 4.03, 15.08], [4.02, 4.03, 15.08], [1.34, 1.34, 15.12], [4.02, 1.34, 15.12], [0.0, 0.05, 16.38], [2.68, 2.63, 16.38], [5.36, 2.29, 17.4], [2.68, 0.39, 17.4], [1.34, 4.03, 18.78], [4.02, 4.03, 18.78], [5.36, 2.69, 19.22], [2.68, 0.0, 19.22], [4.02, 1.34, 19.66], [1.34, 1.34, 19.66], [5.36, 3.08, 21.04], [2.68, 4.98, 21.04], [5.36, 5.32, 22.06], [2.68, 2.74, 22.06], [4.02, 4.03, 23.32], [1.34, 4.03, 23.32], [4.02, 1.34, 23.36], [1.34, 1.34, 23.36], [2.68, 0.05, 24.63], [0.0, 2.63, 24.63], [2.68, 2.29, 25.64], [5.36, 0.39, 25.64], [4.31, 3.78, 27.05], [1.59, 4.25, 27.03], [2.71, 2.68, 27.5], [0.04, 0.01, 27.49], [1.12, 1.6, 27.94], [3.82, 1.07, 27.93], [2.83, 3.23, 29.28], [0.13, 4.96, 29.3], [2.43, 5.38, 30.95], [5.07, 3.11, 30.36], [1.21, 3.9, 31.65], [4.01, 4.3, 31.67], [3.95, 7.09, 6.83], [1.27, 6.35, 6.83], [2.91, 5.68, 7.88], [0.22, 7.75, 7.89], [2.53, 7.49, 9.15], [5.21, 5.94, 9.15], [4.23, 9.15, 10.47], [1.54, 9.66, 10.47], [2.64, 8.05, 10.96], [5.32, 5.38, 10.96], [1.06, 6.96, 11.42], [3.74, 6.47, 11.43], [2.68, 8.45, 12.8], [5.36, 10.35, 12.8], [2.68, 10.69, 13.81], [5.36, 8.11, 13.81], [1.34, 9.4, 15.08], [4.02, 9.4, 15.08], [1.34, 6.72, 15.12], [4.02, 6.72, 15.12], [0.0, 5.43, 16.38], [2.68, 8.01, 16.38], [5.36, 7.67, 17.4], [2.68, 5.77, 17.4], [1.34, 9.4, 18.78], [4.02, 9.4, 18.78], [5.36, 8.06, 19.22], [2.68, 5.37, 19.22], [4.02, 6.72, 19.66], [1.34, 6.72, 19.66], [5.36, 8.45, 21.04], [2.68, 10.35, 21.04], [5.36, 10.69, 22.06], [2.68, 8.11, 22.06], [4.02, 9.4, 23.32], [1.34, 9.4, 23.32], [4.02, 6.72, 23.36], [1.34, 6.72, 23.36], [2.68, 5.43, 24.63], [0.0, 8.01, 24.63], [2.68, 7.67, 25.64], [5.36, 5.77, 25.64], [4.31, 9.14, 27.08], [1.6, 9.64, 27.02], [2.7, 8.07, 27.45], [0.03, 5.35, 27.45], [1.13, 6.96, 27.87], [3.82, 6.47, 27.9], [2.79, 8.53, 29.26], [0.14, 10.19, 29.31], [2.4, 9.98, 31.14], [5.1, 8.13, 29.98], [1.27, 8.28, 31.52], [4.12, 8.99, 31.6], [2.42, 9.87, 50.77], [3.84, 8.08, 50.43], [1.23, 9.87, 50.51], [0.02, 9.87, 50.23], [3.74, 0.92, 48.08], [5.26, 9.87, 47.8], [2.57, 8.08, 47.71], [1.4, 8.08, 47.34], [4.96, 9.92, 45.47], [1.15, 8.05, 44.99], [3.83, 9.84, 45.0], [2.7, 9.75, 44.52], [0.8, 0.96, 42.68], [2.35, 9.84, 42.21], [5.03, 8.05, 42.21], [3.91, 7.96, 41.73], [2.01, 9.92, 39.9], [3.55, 8.05, 39.42], [0.88, 9.84, 39.42], [5.11, 9.75, 38.94], [3.34, 0.85, 37.11], [4.83, 9.75, 36.69], [2.16, 7.99, 36.55], [1.04, 8.0, 36.05], [4.56, 9.86, 34.38], [0.69, 8.03, 33.68], [3.41, 9.96, 33.98], [2.26, 10.04, 33.52], [2.42, 2.71, 50.77], [3.84, 0.92, 50.43], [1.23, 2.71, 50.51], [0.02, 2.71, 50.23], [3.74, 4.5, 48.08], [5.26, 2.71, 47.8], [2.57, 0.92, 47.71], [1.4, 0.91, 47.34], [4.96, 2.75, 45.47], [1.15, 0.88, 44.99], [3.83, 2.67, 45.0], [2.7, 2.59, 44.52], [0.8, 4.54, 42.68], [2.35, 2.68, 42.21], [5.03, 0.88, 42.21], [3.91, 0.8, 41.73], [2.01, 2.75, 39.9], [3.55, 0.88, 39.42], [0.88, 2.67, 39.42], [5.11, 2.59, 38.94], [3.28, 4.46, 37.06], [4.84, 2.69, 36.66], [2.15, 0.82, 36.79], [0.97, 0.79, 36.47], [4.67, 2.58, 34.32], [0.77, 0.88, 34.19], [3.44, 2.56, 34.12], [2.25, 2.56, 33.97], [2.42, 6.29, 50.77], [3.84, 4.5, 50.43], [1.23, 6.29, 50.51], [0.02, 6.29, 50.23], [3.74, 8.08, 48.08], [5.26, 6.29, 47.8], [2.57, 4.5, 47.71], [1.4, 4.49, 47.34], [4.96, 6.33, 45.47], [1.15, 4.47, 44.99], [3.83, 6.25, 45.0], [2.7, 6.17, 44.52], [0.8, 8.12, 42.68], [2.35, 6.26, 42.21], [5.03, 4.46, 42.21], [3.91, 4.38, 41.73], [2.01, 6.33, 39.9], [3.55, 4.47, 39.42], [0.88, 6.25, 39.42], [5.11, 6.17, 38.94], [3.28, 7.99, 37.06], [4.83, 6.24, 36.58], [2.13, 4.49, 36.62], [0.98, 4.52, 36.19], [4.57, 6.28, 34.17], [0.67, 4.35, 33.78], [3.44, 6.21, 33.71], [2.3, 6.14, 33.23]], "largest_force_eV_per_A": 0.037}, "notes_on_the_results": {"warnings": ["Bi₂TeO₆'s bare levels, and so the dipole, are those of its partly filled plane, and may be far from a real surface's. So may the line-up, where the crystals hardly bond."]}, "run_times": ["structure search with the learned potential PET-MAD and D3 (192 atoms): 613 s on 16 vCPUs (AMD EPYC).", "r²SCAN+rVV10 potentials and edges of a bulk crystal in our DFT code, 2 runs (4 to 18 atoms): 4 to 8 s each on 16 vCPUs (AMD EPYC).", "HSE06 band edges of a bulk crystal in our DFT code, 2 runs (4 to 18 atoms): 6 to 26 s each on 16 vCPUs (AMD EPYC, Intel Xeon).", "r²SCAN+rVV10 relaxation of a slab in our DFT code, 3 runs (84 to 192 atoms): 89 to 1,803 s each on 16 vCPUs (Intel Xeon).", "r²SCAN+rVV10 single point of a slab in our DFT code, 3 runs (84 to 192 atoms): 38 to 290 s each on 16 vCPUs (Intel Xeon)."]}